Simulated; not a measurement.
{"formula": "Sc4Pt9Al24", "space_group": "P-1", "property": "Bader charges", "method": {"name": "r²SCAN, with Bader's analysis of the density", "program": "our DFT code", "known_error": "In our tests on over 100 crystals, our DFT code's and VASP's mean charges of an element differed by 0.01 e in the median, and by about 0.3 e at most, in perchlorates, where our DFT code's match a calculation with all the electrons."}, "notes": ["Sites are numbered by element in the order of the structure's list, and are given only where an element's atoms differ by 0.05 e or more.", "A Bader charge is not an oxidation state: in a salt it's usually smaller, and in an alloy it also counts how the atoms share the space.", "Our own script averages the atoms' charges, and gives any maximum of the density on a bond between two like atoms of a non-metal or metalloid to those atoms.", "Electrons between the atoms, as in an electride, count as an atom's unless the density has a maximum there.", "The values leave out spin–orbit coupling."], "structure": {"cell": {"a": 7.417, "b": 7.42, "c": 12.964, "alpha": 79.09, "beta": 84.51, "gamma": 60.08}, "sites": [["Sc", "2i", 0.0007, 0.7326, 0.8085], ["Sc", "2i", 0.3317, 0.0625, 0.8085], ["Pt", "1a", 0, 0, 0], ["Pt", "2i", 0.0086, 0.1117, 0.6395], ["Pt", "2i", 0.3247, 0.4542, 0.6381], ["Pt", "2i", 0.3285, 0.3285, -0.0001], ["Pt", "2i", 0.3334, 0.2043, 0.3605], ["Al", "2i", -0.0005, 0.8136, 0.5603], ["Al", "2i", 0.0033, 0.3526, 0.9425], ["Al", "2i", 0.0042, 0.5582, 0.3229], ["Al", "2i", 0.127, 0.8119, 0.1839], ["Al", "2i", 0.3299, 0.6865, 0.9502], ["Al", "2i", 0.3324, 0.5211, 0.4376], ["Al", "2i", 0.3333, 0.1465, 0.5602], ["Al", "2i", 0.3346, 0.8871, 0.3232], ["Al", "2i", 0.3336, 0.9841, 0.0574], ["Al", "2i", 0.3361, 0.3943, 0.1827], ["Al", "2i", 0.3374, 0.7703, 0.6758], ["Al", "2i", 0.4542, 0.3969, 0.8168]], "relaxed_in": "r²SCAN", "starting_structure": "a guess, made by putting other elements into another crystal's structure, and relaxing or resizing it with learned potentials"}, "values": {"mean_charges_e": {"Sc": 1.49, "Pt": -4.72, "Al": 1.52}, "charges_of_unlike_sites_e": {"Pt1": -4.85, "Pt2": -4.67, "Pt3": -4.68, "Pt4": -4.82, "Pt5": -4.66, "Al1": 1.98, "Al2": 1.41, "Al3": 1.67, "Al4": 1.02, "Al5": 1.43, "Al6": 1.89, "Al7": 1.98, "Al8": 1.68, "Al9": 1.41, "Al10": 1.04, "Al11": 1.68, "Al12": 1.09}, "mean_basin_volumes_Å3": {"Sc": 12.1, "Pt": 38.5, "Al": 8.9}}, "ground_state": {"method": "r²SCAN", "program": "our DFT code", "energy_above_hull_meV_per_atom": 0, "magnetic_order": "none"}, "run_times": {"this_property": ["Our DFT code, r²SCAN single point with Bader charges (37 atoms, 168 k-points): 2.6 min on 16 vCPUs (Intel Xeon)."]}}